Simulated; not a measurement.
{"formula": "Zr5Ga3O", "space_group": "P6_3/mcm", "property": "orbital make-up of the electronic states", "method": {"name": "r²SCAN, with Löwdin's projections of the states", "program": "our DFT code", "known_error": "In our tests on 61 crystals, our DFT code and VASP agreed within 0.05 eV on a centre and 1 point on a share nine times in ten, but another choice of orbitals often changes a share by 10 to 60% of itself, and typically moves a centre by 0.1 eV, or by 0.3 for an early metal's d and 0.7 for a metal's p."}, "notes": ["Our DFT code projects the states on free atoms' orbitals, made orthogonal by Löwdin's method, and our own script averages over energy, so counts and shares are approximate.", "A shell's centre is the mean energy of the middle 80% of its filled states, over all its element's atoms, and its marks are the means around their 10% and 90% points. Its count includes its share of the bonds, so a formally empty shell has one too.", "What a shell has below the lowest energy that is counted, as in the 2s bands of N, O and F, is left out, so its count can be short.", "Energies are from the Fermi level, and states are counted down to −12 eV, or −17 for Ga 4s. A shell may have gaps between its marks, so its centre is a mean and needn't be a level. Weight in a distant band can pull a mark far out, and the centre too.", "Densities of states are of both spins, and are converged to about 5%, except beside narrow peaks and in dips. Those at the Fermi level are averaged over about 0.1 eV, so beside a steep edge they take in its tail.", "The rest of the states lies in shells that aren't named, such as most elements' outer s, or in no orbital, as between the atoms. Most metals' empty p shells aren't projected on, so their neighbours' counts and shares take in part of that weight."], "values": {"filled_shells": {"Zr 4d": {"electrons_per_atom": 2.9, "centre_eV": -1.9, "lower_mark_eV": -6.1, "upper_mark_eV": -0.4}, "Ga 4s": {"electrons_per_atom": 1.1, "centre_eV": -6.52, "lower_mark_eV": -7.8, "upper_mark_eV": -4.0}, "Ga 4p": {"electrons_per_atom": 2.4, "centre_eV": -1.99, "lower_mark_eV": -4.4, "upper_mark_eV": -0.7}, "O 2p": {"electrons_per_atom": 4.9, "centre_eV": -6.49, "lower_mark_eV": -7.5, "upper_mark_eV": -5.0}}, "states_at_the_fermi_level_per_eV_per_atom": 0.54, "mean_states_per_eV_per_atom_in_ranges_from_the_fermi_level": {"−1.5 to 0 eV": 0.8, "−0.3 to 0 eV": 0.42, "0 to 0.3 eV": 0.59, "0 to 1.5 eV": 0.48}, "shares_at_the_fermi_level_percent": {"Zr 4d": 81, "Ga 4p": 13, "O 2p": 2, "the rest": 3}, "states_at_the_fermi_level_per_eV_per_atom_of_its_element": {"Zr 4d": 0.79, "Ga 4s": 0.008, "Ga 4p": 0.21, "O 2p": 0.11}}, "structure": {"cell": {"a": 8.041, "c": 5.711}, "sites": [["Zr", "4d", "1/3", "2/3", 0], ["Zr", "6g", 0.2343, 0, 0.25], ["Ga", "6g", 0.6, 0, 0.25], ["O", "2b", 0, 0, 0]], "relaxed_in": "r²SCAN", "starting_structure": "a guess, made by putting other elements into another crystal's structure, and relaxing or resizing it with learned potentials"}, "ground_state": {"method": "r²SCAN", "program": "our DFT code", "energy_above_hull_meV_per_atom": 0, "magnetic_order": "none"}, "notes_on_the_results": {"notes": ["Within 1.5 eV of the Fermi level the density of states, per eV and atom and averaged over about 0.1 eV, is highest (1.01) at −0.95 eV. It stays above half of that from −2.08 to −0.28 eV, which reaches beyond those 1.5 eV. Within 1.5 eV of the Fermi level it is lowest (0.36) at +1.00 eV."]}, "run_times": {"this_property": ["Our DFT code, r²SCAN single point with density of states (18 atoms, 150 k-points, 1,200-point k-mesh for the density of states): 33 s on 16 vCPUs (AMD EPYC)."]}}